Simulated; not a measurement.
{"formula": "Mg3(AsO4)2·8H2O", "space_group": "C2/m", "property": "effective masses", "method": {"name": "r²SCAN+rVV10 without spin–orbit coupling or phonons, as the bare bands' conductivity masses, averaged over each edge's carriers at 300 K", "program": "The DFT code and BoltzTraP2 26.3.1", "known_error": "We have no test on bands as narrow as its holes', whose masses depend strongly on the functional, and whose real carriers often hop as small polarons, while in our tests the electrons' masses of 12 semiconductors were 8% off HSE06's."}, "notes": ["A carrier's mass is the harmonic mean over directions.", "The distance to the next band is the least at one k-point, among the states within 0.1 eV of the edge.", "A density-of-states mass gives the effective density of states at 300 K, and can lie under the conductivity mass where a band isn't parabolic.", "The remaining notes are on the crystal's structure and ground state.", "The gap in r²SCAN+rVV10 is typically 20 to 30% too narrow, by our tests."], "structure": {"cell": {"a": 10.208, "b": 13.061, "c": 4.712, "beta": 105.15}, "sites": [["Mg", "2a", 0, 0, 0], ["Mg", "4g", 0, 0.3831, 0], ["H", "8j", 0.0364, 0.2127, 0.2832], ["H", "8j", 0.1257, 0.2966, 0.489], ["H", "8j", 0.1228, 0.0817, 0.6418], ["H", "8j", 0.1872, 0.1308, 0.9525], ["As", "4i", 0.3158, 0, 0.3758], ["O", "4i", 0.149, 0, 0.3802], ["O", "4i", 0.4079, 0, 0.7285], ["O", "8j", 0.0976, 0.2704, 0.2863], ["O", "8j", 0.0987, 0.1142, 0.812], ["O", "8j", 0.1577, 0.3902, 0.7909]], "relaxed_in": "r²SCAN+rVV10", "starting_structure": "a guess, made by putting other elements into another crystal's structure, and relaxing or resizing it with learned potentials"}, "values": {"electron_mass_mₑ": 0.49, "electron_masses_by_direction_mₑ": {"at 16° from the normal to the ab plane": 0.47, "at 16° from a": 0.5, "along b": 0.51}, "electron_mass_within_layers_mₑ": 0.48, "electron_density_of_states_mass_mₑ": 0.49, "effective_density_of_conduction_states_at_300_K_per_cm3": 8.5e+18, "conduction_bottom_at": "Γ", "distance_to_the_next_conduction_band_eV": 1.71, "hole_mass_mₑ": 22, "hole_masses_by_direction_mₑ": {"at 4° from c": 15, "at 4° from the normal to the bc plane": 24, "along b": 32}, "hole_mass_within_layers_mₑ": 18, "hole_density_of_states_mass_mₑ": 12, "effective_density_of_valence_states_at_300_K_per_cm3": 1.1e+21, "valence_top_at": "Γ", "distance_to_the_next_valence_band_eV": 0.01}, "ground_state": {"method": "r²SCAN+rVV10", "program": "dft", "energy_above_hull_meV_per_atom": 0, "magnetic_order": "none"}, "run_times": {"this_property": ["r²SCAN+rVV10 single point with band energies, 5 runs (37 atoms, 36 k-points): from 9 s (bands at 63 k-points) to 52 s (bands at 320 k-points) on 16 vCPUs, summing to 2.3 min.", "BoltzTraP2, band interpolation and Boltzmann transport (37 atoms, 8 bands, 451 irreducible k-points): 8 s on 4 vCPUs (AMD EPYC).", "Together these used 37 vCPU-minutes."]}}